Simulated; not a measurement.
{"formula": "FrSeF6", "space_group": "R-3m", "property": "a calculation that gave no result", "of": {"calculation": "magnetocrystalline anisotropy", "settings": {"functional": "r2SCAN", "self-consistent": false}}, "method": {"name": "magnetocrystalline anisotropy, for the crystal as relaxed in r²SCAN", "program": "dft"}, "notes": ["The remaining notes are on the crystal's structure and ground state.", "Nearly all the compounds of Fr from which the hull is built are copies of like elements' compounds, so a missing competing phase is likelier than usual.", "r²SCAN can choose the wrong magnetic order, or give one to a crystal that really has none."], "caution": "The crystal's structure or ground state is in some doubt; see the notes after the results.", "structure": {"cell": {"a": 8.087, "c": 8.166}, "sites": [["Fr", "3a", 0, 0, 0], ["Se", "3b", 0, 0, 0.5], ["F", "18h", 0.106, 0.894, 0.6308]], "relaxed_in": "r²SCAN", "starting_structure": "a guess, made by putting other elements into another crystal's structure, with its cell estimated from like compounds, by learned potentials and a fit to DFT's volumes"}, "ground_state": {"method": "r²SCAN", "program": "dft", "energy_above_hull_meV_per_atom": 29, "magnetic_order": "antiferromagnetic", "kind_of_order_is_decided_in_this_method": false}, "notes_on_the_results": {"notes": ["The anisotropy is not settled, since second variation couldn't be solved, and self-consistent runs alone aren't made for an order of so low a symmetry. The finest k-mesh has 50 points, with a smearing of 0.05 eV.", "The remaining notes are on the crystal's structure and ground state.", "The magnetic order is undecided, since the lowest states are too close to rank with confidence.", "The gap depends on the order: in r²SCAN and on the same k-points, another state, with a net moment of 1.0 μB per formula unit, has a gap that is 0.26 eV narrower.", "Where a spin is spread over several atoms, as here, the gap in r²SCAN was typically about half of HSE06's in our tests."]}, "run_times": {"this_calculation": ["r²SCAN single point with force-theorem magnetic anisotropy, stopped by an error (16 atoms, 50 k-points, spin-polarised): 28 s on 16 vCPUs (Intel Xeon).", "r²SCAN single point (16 atoms, 50 k-points, spin-polarised): 24 s on 4 vCPUs (Intel Xeon).", "pymatgen, Ewald sums of magnetic dipoles: 2 s on 4 vCPUs (Intel Xeon).", "Together these used 9.2 vCPU-minutes."]}}